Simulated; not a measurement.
{"series": "The (001) films of TiSi2 (C49)", "what_changes": "the thickness", "about": "These values are gathered from the members' own records, and the series may have further members that aren't given here. A pair of members is compared in the methods that have both. The methods disagree on it if two put it in opposite orders, each by more than any stated margin, and it's otherwise too close to tell if one is within that margin. Signs are counted likewise. A percentage is null where the mean size is within the margin. Agreement between methods doesn't show that they're right.", "quantities": [{"quantity": "the ballistic conductance per area along [100], in 1/(fΩ m²)", "methods_and_checks": ["Plane-wave DFT in VASP, for perfect, free-standing cuts through the crystal, relaxed in r²SCAN in their shortest repeat, and scaled to each other method's lattice. Sizes are nominal. The ballistic conductance counts the open channels at 300 K, and isn't a resistivity. It hasn't been checked against measurements."], "members": [{"member": "0.53 nm, of Ti3Si6", "r²SCAN": 0.852, "PBEsol": 0.871, "RPBE": 0.839}, {"member": "0.71 nm, of Ti4Si8", "r²SCAN": 0.505, "PBEsol": 0.532, "RPBE": 0.499}, {"member": "1.07 nm, of Ti6Si12", "r²SCAN": 0.392, "PBEsol": 0.414, "RPBE": 0.399}, {"member": "1.78 nm, of Ti10Si20", "r²SCAN": 0.288, "PBEsol": 0.289, "RPBE": 0.284}], "agreement": {"margin": 0.01, "all methods": {"on_each_member's_sign": {"agree": 4, "disagree": 0}, "on_each_pair's_order": {"agree": 6, "disagree": 0}}, "PBEsol against r²SCAN": {"on_each_member's_sign": {"agree": 4, "disagree": 0}, "on_each_pair's_order": {"agree": 6, "disagree": 0}, "mean_difference": 0.0173, "mean_absolute_difference_as_percent_of_the_mean_size": 3.4, "mean_absolute_difference_in_changes_between_members_as_percent_of_their_mean_size": 4.5}, "RPBE against r²SCAN": {"on_each_member's_sign": {"agree": 4, "disagree": 0}, "on_each_pair's_order": {"agree": 6, "disagree": 0}, "mean_difference": -0.004, "mean_absolute_difference_as_percent_of_the_mean_size": 1.5, "mean_absolute_difference_in_changes_between_members_as_percent_of_their_mean_size": 3.4}}}, {"quantity": "the ballistic conductance per area along [1-10], in 1/(fΩ m²)", "methods_and_checks": ["Plane-wave DFT in VASP, for perfect, free-standing cuts through the crystal, relaxed in r²SCAN in their shortest repeat, and scaled to each other method's lattice. Sizes are nominal. The ballistic conductance counts the open channels at 300 K, and isn't a resistivity. It hasn't been checked against measurements."], "members": [{"member": "0.53 nm, of Ti3Si6", "r²SCAN": 0.65, "PBEsol": 0.663, "RPBE": 0.632}, {"member": "0.71 nm, of Ti4Si8", "r²SCAN": 0.569, "PBEsol": 0.578, "RPBE": 0.559}, {"member": "1.07 nm, of Ti6Si12", "r²SCAN": 0.299, "PBEsol": 0.3, "RPBE": 0.292}, {"member": "1.78 nm, of Ti10Si20", "r²SCAN": 0.137, "PBEsol": 0.132, "RPBE": 0.138}], "agreement": {"margin": 0.007, "all methods": {"on_each_member's_sign": {"agree": 4, "disagree": 0}, "on_each_pair's_order": {"agree": 6, "disagree": 0}}, "PBEsol against r²SCAN": {"on_each_member's_sign": {"agree": 4, "disagree": 0}, "on_each_pair's_order": {"agree": 6, "disagree": 0}, "mean_difference": 0.0045, "mean_absolute_difference_as_percent_of_the_mean_size": 1.7, "mean_absolute_difference_in_changes_between_members_as_percent_of_their_mean_size": 3.4}, "RPBE against r²SCAN": {"on_each_member's_sign": {"agree": 4, "disagree": 0}, "on_each_pair's_order": {"agree": 6, "disagree": 0}, "mean_difference": -0.0085, "mean_absolute_difference_as_percent_of_the_mean_size": 2.2, "mean_absolute_difference_in_changes_between_members_as_percent_of_their_mean_size": 3.3}}}, {"quantity": "the excess energy over the bulk and any surplus element, for the nominal surface, as a mean of both faces, in J/m²", "methods_and_checks": ["Plane-wave DFT in VASP, for perfect, free-standing cuts through the crystal, relaxed in r²SCAN in their shortest repeat, and scaled to each other method's lattice. Sizes are nominal. The ballistic conductance counts the open channels at 300 K, and isn't a resistivity. It hasn't been checked against measurements."], "members": [{"member": "0.53 nm, of Ti3Si6", "r²SCAN": 1.81, "PBEsol": 1.96, "RPBE": 1.55}, {"member": "0.71 nm, of Ti4Si8", "r²SCAN": 1.72, "PBEsol": 1.88, "RPBE": 1.46}, {"member": "1.07 nm, of Ti6Si12", "r²SCAN": 1.67, "PBEsol": 1.83, "RPBE": 1.42}, {"member": "1.78 nm, of Ti10Si20", "r²SCAN": 1.64, "PBEsol": 1.8, "RPBE": 1.39}], "agreement": {"margin": 0.03, "all methods": {"on_each_member's_sign": {"agree": 4, "disagree": 0}, "on_each_pair's_order": {"agree": 5, "disagree": 0, "too_close_to_tell": 1}}, "PBEsol against r²SCAN": {"on_each_member's_sign": {"agree": 4, "disagree": 0}, "on_each_pair's_order": {"agree": 5, "disagree": 0, "too_close_to_tell": 1}, "mean_difference": 0.158, "mean_absolute_difference_as_percent_of_the_mean_size": 9.2, "mean_absolute_difference_in_changes_between_members_as_percent_of_their_mean_size": 5.4}, "RPBE against r²SCAN": {"on_each_member's_sign": {"agree": 4, "disagree": 0}, "on_each_pair's_order": {"agree": 5, "disagree": 0, "too_close_to_tell": 1}, "mean_difference": -0.255, "mean_absolute_difference_as_percent_of_the_mean_size": 14.9, "mean_absolute_difference_in_changes_between_members_as_percent_of_their_mean_size": 7.1}}}]}